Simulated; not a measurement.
{"material": "R-3 ZnSnF₆(01-12) on P-3m1 CaMg₂As₂(0001)", "family": "junctions of semiconductors and insulators", "design": {"substrate": "CaMg2As2", "film": "ZnSnF6", "fit": 1}, "method": "One abrupt interface between two stoichiometric slabs in vacuum, at 0 K, with the film strained to the substrate. Indices are on the axes of each space group's standard setting. Each crystal was relaxed beforehand in r²SCAN+rVV10 in VASP. The learned potential PET-MAD ranked its faces and endings, and with D3 chose the arrangement, and but for magnetic metals and some other magnets set the film's thinning and inner displacements and each slab's far face, which DFT holds as they are. r²SCAN+rVV10 in our DFT code (PAW, 480 eV, dipole correction) relaxed up to 6 Å on each side of the interface, and the same atoms of each slab alone, for up to three pairs of endings. The values are those of the pair with the highest work of separation less the cost of its two cuts, which is the potential's less what the bare slabs gain in DFT. Band edges are those of the unstrained bulk crystals in HSE06, plus any spin–orbit shift from r²SCAN in VASP, lined up by the atoms' potentials in each slab's middle, and followed to the interface along any field there.", "check_against_measurements": {"summary": "The valence offsets were compared with published measurements on 103 pairs, whatever face was measured, and the conduction offsets on 40, many of them derived from measured gaps. They were 0.91 and 0.93 eV off (root mean square). Half of the valence offsets were within 0.38 eV, but 19 missed by over 1 eV, and the worst by 3.9 eV. Sorted afterwards, those with a face that is said to be made neutral by a partly filled plane, or with a warning of a field, did no better than predicting no change, and those with a gap of over 6 eV were about 1.2 eV off. The work and the dipole are unchecked. About a fifth of the library was added after this comparison: most of its magnets, ordered alloys and semimetals, every crystal of over 24 atoms, and those with Pr, Nd or a noble gas.", "properties": {"valence offset": {"bar": "missed, with a mean error in a change of 0.92 eV, against a bar of 0.35 and 1.76 for predicting no change", "least_change_taken_as_resolved": "0.95 eV"}, "conduction offset": {"bar": "missed, with a mean error in a change of 0.70 eV, against a bar of 0.35 and 1.42 for predicting no change", "least_change_taken_as_resolved": "0.95 eV"}}}, "known_limit": "Our DFT code often warns that a k-mesh, which is shifted off Γ, lacks the crystal's symmetry. For 107 bulk crystals with that warning, the HSE06 gaps were within 0.1 eV of VASP's. Its effect on the slabs is untested.", "warnings": ["Nothing tests how far the two crystals would react in time, or whether this interface could be grown. Other faces, endings or oxygen contents can give very different values."], "caution": "Some of these results are doubtful; see the notes after them.", "substrate": {"formula": "CaMg2As2", "space_group": "P-3m1", "lattice_lengths_A": [4.335, 4.335, 7.099], "face": "(0001)", "cells_in_the_ending": 1, "outer_planes_before_relaxing": "Mg, As at 0.8 Å, Ca at 2.6 Å", "on_the_relaxed_bare_face": "each element's outermost atom lies at a depth of 0.0 Å for Mg, 0.6 Å for As and 2.5 Å for Ca", "hse06_gap_eV": 1.84, "r2scan_rvv10_gap_without_spin_orbit_coupling_eV": 1.64, "spin_orbit_coupling_included": true, "bare_ionisation_energy_eV": 3.95, "bare_electron_affinity_eV": 2.11}, "film": {"formula": "ZnSnF6", "space_group": "R-3", "lattice_lengths_A": [5.0, 5.0, 13.991], "face": "(01-12)", "cells_in_the_ending": 1, "outer_planes_before_relaxing": "F, F₂ at 1.3 Å, ZnSn at 1.8 Å, F₂ at 2.4 Å (the cut goes through a plane of F₂, and leaves it partly filled, with F)", "on_the_relaxed_bare_face": "each element's outermost atom lies at a depth of 0.0 Å for F, 1.7 Å for Sn and 2.0 Å for Zn", "note": "The lattice lengths are the unstrained crystal's, and the bare levels the strained film's.", "hse06_gap_eV": 6.33, "r2scan_rvv10_gap_without_spin_orbit_coupling_eV": 4.55, "spin_orbit_coupling_included": true, "bare_ionisation_energy_eV": 11.83, "bare_electron_affinity_eV": 5.5}, "fit": "4 cells of ZnSnF₆(01-12) on 7 of CaMg₂As₂(0001), with [4-3-11] along [5-4-10], in 113.9 Å² and 265 atoms; the film is strained by +4.6% and −0.7% in the plane and −0.1% along its normal", "values": {"valence_offset_eV": -6.15, "conduction_offset_eV": -1.67, "work_of_separation_J_per_m2": 0.55, "shortest_distance_across_A": 1.93, "interface_dipole_eV": 1.73, "alignment": "staggered (type II), with the lower conduction edge in ZnSnF₆ and the higher valence edge in CaMg₂As₂"}, "standard_errors": {"valence_offset_eV": 0.2, "conduction_offset_eV": 0.2, "interface_dipole_eV": 0.2}, "definitions": {"valence_offset_eV": "The film's valence edge less the substrate's.", "conduction_offset_eV": "The film's conduction edge less the substrate's.", "work_of_separation_J_per_m2": "The energy to part the interface into two relaxed slabs, with the film still strained.", "shortest_distance_across_A": "The shortest distance between an atom of the substrate and one of the film.", "interface_dipole_eV": "How far joining raises the film's levels against the substrate's, from where a common vacuum level puts them.", "standard_errors": "Rough allowances for tied endings, a field in a slab, charge in r²SCAN's bands or a semimetal's gap on the k-mesh. They aren't statistical, and leave out the method's own error."}, "search": ["the learned potential PET-MAD, with D3's dispersion, relaxed 32 placings, and has a work of separation of 0.89 J/m² for this one", "CaMg₂As₂ ends, before relaxing and in one cell of its face, in Mg, As at 0.8 Å, Ca at 2.6 Å", "ZnSnF₆ ends, before relaxing and in one cell of its face, in F, F₂ at 1.3 Å, ZnSn at 1.8 Å, F₂ at 2.4 Å (the cut goes through a plane of F₂, and leaves it partly filled, with F)"], "other_endings": [], "bonding": "shortest distance across 1.93 Å (F–Mg, the film's atom first); contacts within 1.17 times their covalent radii and 0.7 Å of both atoms' shortest: F–Mg 3.5 per nm² at 1.93–2.00 Å", "structure": {"cell_A": [[-2.168, 11.264, 0.0], [-8.671, -7.509, 0.0], [0.0, 0.0, 53.76]], "symbols": "Mg As Ca As Mg Mg As Ca As Mg Mg As Ca As Mg Mg As Ca As Mg Mg As Ca As Mg Mg As Ca As Mg Mg As Ca As Mg Mg As Ca As Mg Mg As Ca As Mg Mg As Ca As Mg Mg As Ca As Mg Mg As Ca As Mg Mg As Ca As Mg Mg As Ca As Mg Mg As Ca As Mg Mg As Ca As Mg Mg As Ca As Mg Mg As Ca As Mg Mg As Ca As Mg Mg As Ca As Mg Mg As Ca As Mg F F F Zn Sn F F F F F F Zn Sn F F F F F F Zn Sn F F F F F F Zn Sn F F F F F F Zn Sn F F F F F F Zn Sn F F F F F F Zn Sn F F F F F F Zn Sn F F F F F F Zn Sn F F F F F F Zn Sn F F F F F F Zn Sn F F F F F F Zn Sn F F F F F F Zn Sn F F F F F F Zn Sn F F F F F F Zn Sn F F F F F F Zn Sn F F F F F F Zn Sn F F F F F F Zn Sn F F F F F F Zn Sn F F F F F F Zn Sn F F F", "substrate_atoms": 105, "positions_from_the_learned_potential_A": [[-4.34, -2.5, 7.15], [-6.5, -1.25, 7.76], [-6.5, -3.75, 9.6], [-4.34, -2.5, 11.35], [-6.5, -1.25, 12.16], [-4.34, -2.5, 14.07], [-6.5, -1.25, 14.89], [-6.5, -3.75, 16.67], [-4.34, -2.5, 18.45], [-6.5, -1.25, 19.26], [-4.34, -2.5, 21.17], [-6.51, -1.24, 21.95], [-6.54, -3.72, 23.71], [-4.31, -2.5, 25.29], [-6.44, -1.35, 26.39], [-6.51, 1.26, 7.15], [-8.67, 2.51, 7.76], [-8.67, 0.0, 9.6], [-6.5, 1.25, 11.35], [-8.67, 2.5, 12.16], [-6.5, 1.25, 14.07], [-8.67, 2.5, 14.89], [-8.67, -0.0, 16.67], [-6.5, 1.25, 18.45], [-8.67, 2.5, 19.26], [-6.5, 1.25, 21.17], [-8.66, 2.49, 21.94], [-8.65, 0.0, 23.85], [-6.56, 1.23, 25.67], [-8.76, 2.62, 26.42], [-2.17, 1.26, 7.15], [-4.34, 2.51, 7.76], [-4.33, 0.0, 9.6], [-2.17, 1.25, 11.35], [-4.34, 2.5, 12.16], [-2.17, 1.25, 14.07], [-4.34, 2.5, 14.89], [-4.34, -0.0, 16.67], [-2.17, 1.25, 18.45], [-4.34, 2.5, 19.26], [-2.17, 1.25, 21.17], [-4.34, 2.5, 21.95], [-4.39, 0.04, 23.77], [-2.17, 1.23, 25.45], [-4.34, 2.46, 26.34], [-4.34, 5.01, 7.15], [-6.5, 6.26, 7.76], [-6.5, 3.76, 9.6], [-4.34, 5.01, 11.35], [-6.5, 6.26, 12.16], [-4.34, 5.01, 14.07], [-6.5, 6.26, 14.89], [-6.5, 3.75, 16.67], [-4.34, 5.01, 18.45], [-6.5, 6.26, 19.26], [-4.34, 5.01, 21.17], [-6.5, 6.25, 21.94], [-6.51, 3.68, 23.79], [-4.34, 4.98, 25.49], [-6.51, 6.28, 26.02], [-8.67, 5.01, 7.15], [-8.67, -5.0, 7.76], [-8.67, -7.5, 9.6], [-8.67, 5.01, 11.35], [-8.67, -5.01, 12.16], [-8.67, 5.01, 14.07], [-8.67, -5.01, 14.89], [0.0, 0.0, 16.67], [-8.67, 5.01, 18.45], [-8.67, -5.01, 19.26], [-8.67, 5.01, 21.17], [-8.68, -5.0, 21.94], [-10.82, 3.74, 23.71], [-8.67, 5.04, 25.36], [-8.68, -5.02, 26.13], [-8.67, -2.5, 7.15], [-2.17, 6.26, 7.76], [-2.16, 3.76, 9.6], [-8.67, -2.5, 11.35], [-2.17, 6.26, 12.16], [-8.67, -2.5, 14.07], [-2.17, 6.26, 14.89], [-2.17, 3.75, 16.67], [-8.67, -2.5, 18.45], [-2.17, 6.26, 19.26], [-8.67, -2.5, 21.17], [-2.16, 6.25, 21.95], [-2.19, 3.77, 23.79], [-8.68, -2.5, 25.61], [-2.21, 6.29, 26.34], [-2.17, 8.77, 7.15], [-2.17, -1.25, 7.76], [-4.33, 7.51, 9.6], [-2.17, 8.76, 11.35], [-2.17, -1.25, 12.16], [-2.17, 8.76, 14.07], [-2.17, -1.25, 14.89], [-4.34, 7.51, 16.67], [-2.17, 8.76, 18.45], [-2.17, -1.25, 19.26], [-2.17, 8.76, 21.17], [-2.17, -1.25, 21.93], [-4.29, 7.48, 23.7], [-2.15, 8.78, 25.43], [-2.17, -1.29, 26.06], [-8.64, -0.23, 46.61], [-2.22, 6.15, 45.33], [-5.11, 6.64, 45.28], [-2.22, 9.94, 44.67], [-8.99, -0.89, 44.87], [-9.69, 0.9, 44.3], [-3.83, 8.85, 44.32], [-9.34, -1.44, 42.98], [-3.73, 6.04, 42.86], [-7.68, 0.36, 41.59], [-2.0, 8.23, 41.58], [-9.32, -0.73, 41.06], [-2.54, 10.07, 41.06], [-4.69, 7.21, 40.55], [-2.27, 5.67, 40.54], [-3.01, 9.47, 39.23], [-9.31, 0.03, 39.22], [-3.0, 6.65, 37.91], [-9.25, -2.41, 37.9], [-3.0, 10.22, 37.39], [-9.77, -0.57, 37.39], [-10.3, 1.27, 36.87], [-7.88, -0.28, 36.86], [-1.57, 6.34, 35.56], [-4.62, 6.29, 35.54], [-8.6, 0.7, 34.23], [-2.94, 8.54, 34.22], [-1.57, 7.1, 33.76], [-1.29, -0.87, 33.75], [-8.91, -1.88, 33.14], [-3.23, 6.04, 33.11], [-3.92, 9.71, 31.91], [-10.19, 0.42, 31.85], [-3.87, 7.0, 30.47], [-1.24, 5.53, 30.43], [-5.48, 5.87, 30.2], [-1.94, 7.35, 30.03], [-2.63, 9.14, 29.45], [-8.76, 0.33, 29.4], [-2.35, 6.6, 28.25], [-7.01, 4.46, 46.61], [-9.27, 3.34, 45.33], [-1.32, 0.07, 45.28], [-7.1, -4.14, 44.67], [-7.36, 3.81, 44.87], [-8.07, 5.6, 44.3], [-8.7, -5.23, 44.32], [-7.71, 3.26, 42.98], [-2.1, 10.74, 42.86], [-6.06, 5.06, 41.59], [-6.88, -5.85, 41.58], [-7.69, 3.96, 41.06], [-7.42, -4.01, 41.06], [-0.9, 0.64, 40.55], [-9.32, 2.85, 40.54], [-7.89, -4.61, 39.23], [-7.69, 4.73, 39.22], [-10.04, 3.83, 37.91], [-7.63, 2.28, 37.9], [-7.88, -3.86, 37.39], [-8.15, 4.13, 37.39], [-6.51, -5.3, 36.87], [-6.25, 4.42, 36.86], [-8.62, 3.52, 35.56], [-0.83, -0.28, 35.54], [-6.98, 5.4, 34.23], [-7.81, -5.54, 34.22], [-8.62, 4.29, 33.74], [-8.34, -3.69, 33.74], [-7.28, 2.82, 33.16], [-10.27, 3.24, 33.1], [-8.76, -4.35, 31.88], [-8.61, 5.13, 31.75], [-8.74, -7.13, 30.31], [-8.35, 2.69, 30.6], [-1.72, -0.72, 30.19], [-8.96, 4.47, 29.94], [-7.5, -5.02, 29.27], [-7.08, 4.92, 29.36], [-9.16, 3.44, 28.25], [-1.59, 2.59, 46.61], [-3.85, 1.46, 45.33], [-6.74, 1.95, 45.28], [-3.85, 5.25, 44.67], [-1.95, 1.93, 44.87], [-2.65, 3.72, 44.3], [-5.45, 4.16, 44.32], [-2.29, 1.38, 42.98], [-5.36, 1.35, 42.86], [-0.64, 3.18, 41.59], [-3.63, 3.54, 41.58], [-2.27, 2.09, 41.06], [-4.17, 5.38, 41.06], [-6.32, 2.52, 40.55], [-3.9, 0.97, 40.54], [-4.63, 4.77, 39.23], [-2.27, 2.85, 39.22], [-4.62, 1.95, 37.91], [-2.21, 0.41, 37.9], [-4.63, 5.53, 37.39], [-2.73, 2.25, 37.39], [-3.26, 4.09, 36.87], [-0.83, 2.54, 36.86], [-3.2, 1.65, 35.56], [-6.25, 1.6, 35.54], [-1.56, 3.52, 34.23], [-4.56, 3.85, 34.22], [-3.2, 2.4, 33.76], [-5.09, 5.7, 33.75], [-1.87, 0.93, 33.12], [-4.84, 1.34, 33.12], [-5.57, 5.03, 31.92], [-3.11, 3.25, 31.87], [-5.5, 2.38, 30.51], [-2.94, 0.85, 30.41], [-7.12, 1.23, 30.21], [-3.57, 2.71, 30.05], [-4.15, 4.54, 29.51], [-1.7, 3.09, 29.4], [-4.06, 2.13, 28.24], [-3.22, -2.11, 46.61], [-5.47, -3.24, 45.33], [-8.36, -2.74, 45.28], [-5.47, 0.56, 44.67], [-3.57, -2.77, 44.87], [-4.27, -0.97, 44.3], [-7.08, -0.54, 44.32], [-3.92, -3.31, 42.98], [-6.98, -3.34, 42.86], [-2.26, -1.51, 41.59], [-5.25, -1.15, 41.58], [-3.9, -2.61, 41.06], [-5.79, 0.68, 41.06], [-7.95, -2.17, 40.55], [-5.52, -3.72, 40.54], [-6.26, 0.08, 39.23], [-3.89, -1.85, 39.22], [-6.25, -2.74, 37.91], [-6.0, 6.98, 37.9], [-6.25, 0.84, 37.39], [-4.36, -2.44, 37.39], [-4.88, -0.61, 36.87], [-4.63, 9.11, 36.86], [-4.82, -3.05, 35.56], [-7.87, -3.09, 35.54], [-3.19, -1.17, 34.23], [-6.19, -0.84, 34.22], [-4.82, -2.29, 33.75], [-6.71, 1.01, 33.75], [-5.67, 7.5, 33.11], [-6.47, -3.35, 33.13], [-7.16, 0.32, 31.92], [-4.72, -1.55, 31.78], [-7.08, -2.47, 30.44], [-4.54, -3.83, 30.07], [-8.71, -3.56, 30.12], [-5.21, -1.95, 29.93], [-5.8, -0.08, 29.54], [-3.34, -1.51, 29.27], [-5.9, -2.25, 28.1]], "relaxed_positions_A": [[-4.34, -2.5, 7.15], [-6.5, -1.25, 7.76], [-6.5, -3.75, 9.6], [-4.34, -2.5, 11.35], [-6.5, -1.25, 12.16], [-4.34, -2.5, 14.07], [-6.5, -1.25, 14.89], [-6.5, -3.75, 16.67], [-4.34, -2.5, 18.45], [-6.5, -1.25, 19.26], [-4.34, -2.5, 21.17], [-6.51, -1.24, 21.97], [-6.53, -3.72, 23.73], [-4.3, -2.51, 25.39], [-6.47, -1.33, 26.4], [-6.51, 1.26, 7.15], [-8.67, 2.51, 7.76], [-8.67, 0.0, 9.6], [-6.5, 1.25, 11.35], [-8.67, 2.5, 12.16], [-6.5, 1.25, 14.07], [-8.67, 2.5, 14.89], [-8.67, 0.0, 16.67], [-6.5, 1.25, 18.45], [-8.67, 2.5, 19.26], [-6.5, 1.25, 21.17], [-8.67, 2.5, 21.97], [-8.66, 0.01, 23.84], [-6.57, 1.23, 25.69], [-8.76, 2.61, 26.44], [-2.17, 1.26, 7.15], [-4.34, 2.51, 7.76], [-4.33, 0.0, 9.6], [-2.17, 1.25, 11.35], [-4.34, 2.5, 12.16], [-2.17, 1.25, 14.07], [-4.34, 2.5, 14.89], [-4.34, 0.0, 16.67], [-2.17, 1.25, 18.45], [-4.34, 2.5, 19.26], [-2.17, 1.25, 21.17], [-4.34, 2.5, 21.98], [-4.37, 0.02, 23.78], [-2.15, 1.23, 25.52], [-4.35, 2.47, 26.35], [-4.34, 5.01, 7.15], [-6.5, 6.26, 7.76], [-6.5, 3.76, 9.6], [-4.34, 5.01, 11.35], [-6.5, 6.26, 12.16], [-4.34, 5.01, 14.07], [-6.5, 6.26, 14.89], [-6.5, 3.75, 16.67], [-4.34, 5.01, 18.45], [-6.5, 6.26, 19.26], [-4.34, 5.01, 21.17], [-6.5, 6.25, 21.96], [-6.51, 3.71, 23.8], [-4.36, 4.99, 25.56], [-6.52, 6.28, 26.13], [-8.67, 5.01, 7.15], [-8.67, -5.0, 7.76], [-8.67, -7.5, 9.6], [-8.67, 5.01, 11.35], [-8.67, -5.01, 12.16], [-8.67, 5.01, 14.07], [-8.67, -5.01, 14.89], [0.0, 0.0, 16.67], [-8.67, 5.01, 18.45], [-8.67, -5.01, 19.26], [-8.67, 5.01, 21.17], [-8.68, -5.0, 21.97], [-10.82, 3.75, 23.74], [-8.67, 5.05, 25.43], [-8.67, -5.01, 26.23], [-8.67, -2.5, 7.15], [-2.17, 6.26, 7.76], [-2.16, 3.76, 9.6], [-8.67, -2.5, 11.35], [-2.17, 6.26, 12.16], [-8.67, -2.5, 14.07], [-2.17, 6.26, 14.89], [-2.17, 3.75, 16.67], [-8.67, -2.5, 18.45], [-2.17, 6.26, 19.26], [-8.67, -2.5, 21.17], [-2.16, 6.25, 21.97], [-2.18, 3.76, 23.8], [-8.69, -2.51, 25.6], [-2.21, 6.29, 26.33], [-2.17, 8.77, 7.15], [-2.17, -1.25, 7.76], [-4.33, 7.51, 9.6], [-2.17, 8.76, 11.35], [-2.17, -1.25, 12.16], [-2.17, 8.76, 14.07], [-2.17, -1.25, 14.89], [-4.34, 7.51, 16.67], [-2.17, 8.76, 18.45], [-2.17, -1.25, 19.26], [-2.17, 8.76, 21.17], [-2.17, -1.25, 21.96], [-4.3, 7.49, 23.73], [-2.15, 8.78, 25.49], [-2.17, -1.28, 26.16], [-8.64, -0.21, 46.6], [-2.23, 6.17, 45.32], [-5.12, 6.67, 45.27], [-2.23, 9.97, 44.66], [-9.0, -0.87, 44.86], [-9.7, 0.93, 44.29], [-3.83, 8.87, 44.3], [-9.34, -1.41, 42.97], [-3.74, 6.07, 42.85], [-7.69, 0.39, 41.58], [-2.01, 8.26, 41.56], [-9.32, -0.71, 41.05], [-2.55, 10.09, 41.05], [-4.7, 7.24, 40.53], [-2.28, 5.69, 40.52], [-3.01, 9.49, 39.22], [-9.32, 0.06, 39.21], [-3.0, 6.67, 37.9], [-9.26, -2.39, 37.88], [-3.01, 10.25, 37.37], [-9.78, -0.54, 37.37], [-10.31, 1.29, 36.86], [-7.88, -0.25, 36.85], [-1.58, 6.36, 35.54], [-4.63, 6.31, 35.53], [-8.61, 0.73, 34.22], [-2.94, 8.57, 34.21], [-1.57, 7.13, 33.7], [-1.3, -0.85, 33.72], [-8.89, -1.84, 33.18], [-3.21, 6.04, 33.15], [-3.91, 9.75, 31.89], [-10.21, 0.41, 31.83], [-3.86, 6.99, 30.47], [-1.23, 5.53, 30.46], [-5.46, 5.86, 30.09], [-1.94, 7.34, 29.99], [-2.63, 9.13, 29.43], [-8.75, 0.32, 29.4], [-2.34, 6.53, 28.25], [-7.02, 4.49, 46.6], [-9.27, 3.36, 45.32], [-1.32, 0.1, 45.27], [-7.1, -4.11, 44.66], [-7.37, 3.83, 44.86], [-8.07, 5.62, 44.29], [-8.71, -5.21, 44.3], [-7.72, 3.28, 42.97], [-2.11, 10.76, 42.85], [-6.06, 5.08, 41.58], [-6.88, -5.82, 41.56], [-7.7, 3.99, 41.05], [-7.43, -3.99, 41.05], [-0.91, 0.67, 40.53], [-9.32, 2.87, 40.52], [-7.89, -4.59, 39.22], [-7.69, 4.75, 39.21], [-10.05, 3.85, 37.9], [-7.63, 2.31, 37.88], [-7.88, -3.83, 37.37], [-8.15, 4.15, 37.37], [-6.51, -5.28, 36.86], [-6.26, 4.44, 36.85], [-8.62, 3.55, 35.54], [-0.83, -0.26, 35.53], [-6.98, 5.42, 34.22], [-7.82, -5.51, 34.21], [-8.62, 4.33, 33.67], [-8.34, -3.67, 33.71], [-7.26, 2.86, 33.2], [-10.26, 3.24, 33.14], [-8.77, -4.33, 31.88], [-8.63, 5.11, 31.76], [-8.76, -7.12, 30.3], [-8.33, 2.71, 30.63], [-1.72, -0.72, 30.11], [-8.97, 4.46, 29.9], [-7.51, -5.0, 29.26], [-7.08, 4.91, 29.35], [-9.17, 3.35, 28.26], [-1.6, 2.61, 46.6], [-3.85, 1.48, 45.32], [-6.74, 1.97, 45.27], [-3.85, 5.27, 44.66], [-1.95, 1.95, 44.86], [-2.65, 3.74, 44.29], [-5.46, 4.18, 44.3], [-2.3, 1.4, 42.97], [-5.36, 1.37, 42.85], [-0.64, 3.2, 41.58], [-3.63, 3.56, 41.56], [-2.28, 2.11, 41.05], [-4.17, 5.4, 41.05], [-6.33, 2.54, 40.53], [-3.9, 1.0, 40.52], [-4.64, 4.8, 39.22], [-2.27, 2.87, 39.21], [-4.63, 1.97, 37.9], [-2.21, 0.43, 37.88], [-4.63, 5.55, 37.37], [-2.74, 2.27, 37.37], [-3.26, 4.11, 36.86], [-0.84, 2.56, 36.85], [-3.2, 1.67, 35.54], [-6.25, 1.62, 35.53], [-1.57, 3.54, 34.22], [-4.57, 3.87, 34.21], [-3.19, 2.43, 33.71], [-5.09, 5.72, 33.71], [-1.85, 0.97, 33.17], [-4.83, 1.35, 33.16], [-5.56, 5.09, 31.88], [-3.12, 3.24, 31.86], [-5.49, 2.38, 30.53], [-2.94, 0.84, 30.44], [-7.11, 1.25, 30.14], [-3.57, 2.68, 30.02], [-4.13, 4.52, 29.49], [-1.69, 3.07, 29.4], [-4.09, 2.07, 28.24], [-3.22, -2.09, 46.6], [-5.48, -3.21, 45.32], [-8.37, -2.72, 45.27], [-5.48, 0.58, 44.66], [-3.58, -2.74, 44.86], [-4.28, -0.95, 44.29], [-7.08, -0.51, 44.3], [-3.93, -3.29, 42.97], [-6.99, -3.32, 42.85], [-2.27, -1.49, 41.58], [-5.26, -1.13, 41.56], [-3.9, -2.58, 41.05], [-5.8, 0.7, 41.05], [-7.95, -2.15, 40.53], [-5.53, -3.7, 40.52], [-6.27, 0.1, 39.22], [-3.9, -1.82, 39.21], [-6.26, -2.72, 37.9], [-6.01, 7.0, 37.88], [-6.26, 0.86, 37.37], [-4.36, -2.42, 37.37], [-4.89, -0.58, 36.86], [-4.63, 9.13, 36.85], [-4.83, -3.02, 35.54], [-7.88, -3.07, 35.53], [-3.19, -1.15, 34.22], [-6.19, -0.82, 34.21], [-4.82, -2.25, 33.69], [-6.72, 1.03, 33.72], [-5.65, 7.54, 33.15], [-6.45, -3.35, 33.16], [-7.15, 0.36, 31.9], [-4.73, -1.56, 31.77], [-7.08, -2.47, 30.49], [-4.53, -3.84, 30.05], [-8.7, -3.55, 30.07], [-5.22, -1.97, 29.89], [-5.78, -0.08, 29.54], [-3.34, -1.52, 29.26], [-6.0, -2.27, 28.1]], "largest_force_eV_per_A": 0.04}, "notes_on_the_results": {"warnings": ["The slab of ZnSnF₆ carries a field, by which its levels are put 0.15 eV lower at the interface than in its middle. The values are less sure for that.", "ZnSnF₆'s bare levels, and so the dipole, are those of its partly filled plane, and may be far from a real surface's. So may the line-up, where the crystals hardly bond.", "In r²SCAN's narrower gaps the two crystals' bands overlap, so charge that passes between them may make the offsets too small."]}, "run_times": ["structure search with the learned potential PET-MAD and D3 (265 atoms): 577 s on 16 vCPUs (Intel Xeon).", "r²SCAN+rVV10 potentials and edges of a bulk crystal in our DFT code, 2 runs (5 to 8 atoms): 4 to 8 s each on 16 vCPUs (AMD EPYC).", "HSE06 band edges of a bulk crystal in our DFT code, 2 runs (5 to 8 atoms): 8 to 13 s each on 16 vCPUs (AMD EPYC).", "r²SCAN+rVV10 relaxation of a slab in our DFT code, 3 runs (105 to 265 atoms): 112 to 2,104 s each on 16 vCPUs (Intel Xeon).", "r²SCAN+rVV10 single point of a slab in our DFT code, 3 runs (105 to 265 atoms): 80 to 390 s each on 16 vCPUs (Intel Xeon)."]}